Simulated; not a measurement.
{"property": "structure and energy of a dislocation's core", "host": "ZnS", "host_structure": "zinc-blende", "dislocation": "perfect 60° dislocation", "burgers_vector": "1/2⟨110⟩, 3.81 Å long", "line": "⟨110⟩", "glide_plane": "{111}", "form": "glide set, with a 5/7 ring and a single period (rings as seen along the line)", "series": "The perfect 60° dislocation by host and by form, and the dislocations of ZnS.", "cell": "A periodic cell of 288 atoms, 7.6 Å long along the line, has two straight dislocations of opposite sign. Each lies 19 Å from the nearest other, and the cell was strained to cancel its mean stress, except along the line. They were begun undissociated, and the cell is too small for widely split partials. The two cores are chemically unlike, and can carry opposite charges, which shifts each one's electrostatic potential.", "method": "Plane-wave PAW DFT, at 0 K, with no vibrations or spin–orbit coupling. Every run has a cutoff of 330 eV (the middle of its fade, and below the program's default for many elements) and Gaussian smearing of 0.01 eV. r²SCAN relaxed the structures, at its own lattice. The values in HSE06 and a dielectric-dependent r²SCAN hybrid (18.4% exact exchange, which is 1/ε∞ in r²SCAN) are single points on those. Each supercell's energy follows the DFT code's search for lower electronic states, magnetic ones included. Forces are under 0.005 eV/Å on a 1×1×2 k-mesh that is shifted by a quarter step. The final energies and bands are on Γ-centred meshes, of 1×1×6 in r²SCAN, and 1×1×4 in HSE06 and the dielectric-dependent r²SCAN hybrid.", "search": "Classical potentials, fitted to other crystals of this sort or to this one, relaxed 9527 starts from elasticity, some after heating. DFT relaxed 4 of their low or well-known forms. The learned potential PET-MAD then relaxed 480 random leaps from the lowest, and DFT relaxed 5 of its other forms. Any that then split widely, glided or reacted with its partner is left out, though it may be lower. Only neutral, stoichiometric cells of this period were tried.", "definition": "Energies are for each Å of one dislocation, as the mean of the two. The excess is over the same atoms in the perfect crystal, and depends on this cell. The core's energy is that less the array's anisotropic elastic energy, such that a lone dipole of width d along x has 2 E_core + 2 K ln(d/b). So it depends on the choice of b as the core's radius. The excess volume is the cell's over the crystal's for the same atoms, at the crystal's length along the line. Forms are compared by the core's energy, with r²SCAN's elastic energies in every method.", "known_errors": "This kind of calculation missed its check against measurements. Only 4 of 11 HSE06 level depths were within a factor of 1.5 (median error 61%), and those of partials in CdTe, ZnSe and GaN, which charge each other in these cells, were 680–850% too deep. r²SCAN matched 9 of 11 imaged forms, no better than guessing, missing AlN's edge and GaN's mixed core. Two spacings in CdTe were 1% and 11% too wide. Energies and bond lengths are unchecked. For the lowest forms of 12 partials and Lomer dislocations, a cell with 1.8 times the atoms changed the core's energy by 0.005 eV/Å (2%) on average, and the array's HSE06 gap by 0.05 eV (5%). Split and metallic cores can change several times as much. In 19 random cases, twice as many leaps from another seed found a lower form twice, by up to 0.015 eV/Å (4%), and once missed the first search's, by 0.07 eV/Å (12%). In 58 tests of r²SCAN, PBEsol and RPBE on small cells, these settings gave forces within 0.5% of those at 600 eV with the default cores.", "excess_energy_eV_per_ang": {"r²SCAN": 1.056, "HSE06": 1.053, "dielectric-dependent r²SCAN hybrid": 1.09}, "in_r²SCAN": {"core_energy_eV_per_ang": 0.574, "elastic_energy_eV_per_ang": 0.482, "prefactor_K_eV_per_ang": 0.341, "excess_volume_ang3_per_ang": 0.3, "crystal": {"lattice_ang": {"a": 5.39}, "stiffness_GPa": {"C11": 107, "C12": 64, "C44": 50}}}, "forms": {"energy_over_r²SCAN's_lowest_form_eV_per_ang": {"Zn core: a bonding that the learned potential proposed, split or spread over 7 Å; S core: a bonding that the learned potential proposed, split or spread over 9 Å": {"r²SCAN": 0.0, "HSE06": 0.0, "dielectric-dependent r²SCAN hybrid": 0.0}, "Zn core: another bonding, which relaxed from the start 'glide set, with a 5/7 ring and its core atoms paired along the line'; S core: another bonding, which relaxed from the start 'glide set, with a 5/7 ring and its core atoms paired along the line', split or spread over 7 Å (rings as seen along the line)": {"r²SCAN": 0.04, "HSE06": 0.041, "dielectric-dependent r²SCAN hybrid": 0.042}}, "caution": "Some of these results are doubtful; see the notes after them.", "starts_that_gave_no_form_of_their_own": {"shuffle set, with a fivefold column": "The two dislocations glided towards each other.", "shuffle set, reconstructed": "The two dislocations glided towards each other."}, "notes_on_the_results": {"caution": ["The forms' two cores ended from 18 to 21 Å apart along x. The elastic term makes up for that only roughly: one 60° core of Si differed by 0.06 eV/Å (18%) between 17 and 21 Å."]}}, "Kohn_Sham_levels": {"about": "In eV above the perfect crystal's valence edge, as the potential at the atoms farthest from the cores places it, and at the mesh's k-points. They include the shifts from the array's strain. Where has_gap is false, bands overlap or are partly filled. bands has up to four filled and four empty ones that reach into the gap (in a magnetic cell each is one spin's), each as its lowest and highest level, its filling, and at its end nearest mid-gap its shares within 2.3 bonds of the Zn core and the S core (where an even spread gives 0.11).", "r²SCAN": {"crystal's_gap": 2.71, "highest_filled_level": 1.32, "lowest_empty_level": 1.93, "has_gap": true}, "HSE06": {"crystal's_gap": 3.38, "highest_filled_level": 1.56, "lowest_empty_level": 2.73, "has_gap": true, "bands": [[0.07, 0.26, 1.0, 0.48, 0.01], [0.07, 0.44, 1.0, 0.61, 0.0], [1.46, 1.55, 1.0, 0.91, 0.0], [1.53, 1.56, 1.0, 0.91, 0.0], [2.73, 2.96, 0.0, 0.0, 0.92], [2.96, 3.0, 0.0, 0.0, 0.93], [3.17, 4.1, 0.0, 0.07, 0.29]]}, "dielectric-dependent r²SCAN hybrid": {"crystal's_gap": 3.95, "highest_filled_level": 1.54, "lowest_empty_level": 3.17, "has_gap": true}}, "structure_in_r²SCAN": {"about": "z is along the line, and y normal to {111}. The atoms nearest to a core are given as element, x, y and z in Å from its middle, and Löwdin charge in e (less the cell's mean). Atoms count as bonded within 1.2 times the crystal's bond, and like ones that share no unlike neighbour within 1.22 times their covalent radii's sum and 1.4 bonds (1.5 if both lack a neighbour). A core is named after the element of most of its oddly bonded atoms.", "cell_ang": [[17.98, -18.72, -0.89], [21.55, 18.72, 0.38], [0.0, 0.0, 7.62]], "Zn core": {"period_ang": 3.81, "in_7.62_ang_of_line": {"rings_of_3_4_5_or_7_atoms": {"5": 2, "7": 6}, "atoms_without_their_four_usual_neighbours": {"Zn bonded to 2 S and 1 Zn": 2, "Zn bonded to 3 S and 1 Zn": 2}}, "shortest_and_longest_bonds_ang": {"Zn–S": [2.27, 2.55], "Zn–Zn": [2.31, 2.31]}, "least_and_greatest_bond_angle_deg": [91, 148], "least_and_greatest_Voronoi_volume_percent_over_the_crystal's": [-5.9, 18.8], "electron's_potential_energy_around_it_over_the_far_atoms'_eV": 0.28, "atoms": ["Zn -0.12 0.98 6.13 0.64", "Zn -0.12 0.98 2.33 0.64", "S -2.15 -0.03 2.00 -1.23", "S -2.15 -0.03 5.81 -1.23", "Zn 2.05 0.81 6.91 0.88", "Zn 2.05 0.82 3.10 0.88", "Zn -1.35 -2.24 6.20 1.18", "Zn -1.35 -2.24 2.38 1.18", "S -0.03 -2.90 0.55 -1.17", "S -0.03 -2.90 4.36 -1.17", "S 3.17 -0.04 1.12 -1.23", "S 3.17 -0.04 4.93 -1.23", "S -0.51 3.21 1.52 -1.25", "S -0.51 3.21 5.33 -1.25", "Zn 2.41 -2.23 0.84 1.19", "Zn 2.41 -2.24 4.65 1.19", "Zn -3.24 0.78 0.06 1.20", "Zn -3.24 0.78 3.87 1.20", "S 2.68 3.15 7.07 -1.23", "S 2.68 3.15 3.26 -1.23", "Zn -1.52 3.98 7.24 1.20", "Zn -1.52 3.98 3.43 1.20", "Zn 1.67 3.93 5.18 1.20", "Zn 1.67 3.93 1.37 1.20"]}, "S core": {"period_ang": 3.81, "in_7.62_ang_of_line": {"rings_of_3_4_5_or_7_atoms": {"5": 2, "7": 6}, "atoms_without_their_four_usual_neighbours": {"S bonded to 1 S and 2 Zn": 2, "S bonded to 1 S and 3 Zn": 2}}, "shortest_and_longest_bonds_ang": {"Zn–S": [2.26, 2.47], "S–S": [2.11, 2.11]}, "least_and_greatest_bond_angle_deg": [88, 134], "least_and_greatest_Voronoi_volume_percent_over_the_crystal's": [-7.1, 10.5], "electron's_potential_energy_around_it_over_the_far_atoms'_eV": -0.29, "atoms": ["S 0.47 -0.12 0.12 -0.64", "S 0.47 -0.12 3.93 -0.64", "S -1.43 -0.12 2.99 -0.64", "S -1.43 -0.12 6.81 -0.64", "Zn -2.33 1.01 1.03 1.19", "Zn -2.33 1.01 4.84 1.19", "Zn 0.98 -2.40 0.36 1.20", "Zn 0.98 -2.40 4.17 1.20", "Zn 2.43 0.92 3.18 1.19", "Zn 2.43 0.92 6.99 1.19", "Zn -2.06 -2.43 2.65 1.20", "Zn -2.06 -2.43 6.46 1.20", "S -1.11 -3.24 4.54 -1.22", "S -1.11 -3.24 0.73 -1.22", "S 3.55 0.07 1.37 -1.19", "S 3.55 0.07 5.18 -1.19", "S -1.64 3.21 4.91 -1.18", "S -1.64 3.21 1.10 -1.18", "S 2.05 -3.11 2.26 -1.20", "S 2.05 -3.11 6.07 -1.20", "S 1.93 3.20 3.11 -1.19", "S 1.93 3.20 6.92 -1.19", "Zn 0.73 3.93 4.99 1.19", "Zn 0.73 3.93 1.18 1.19"]}}, "run_times": ["r²SCAN relaxations of a clean dipole's atoms and cell, in the DFT code, 10 runs (288 atoms): 497 to 5,755 s each on 16 vCPUs (AMD EPYC).", "r²SCAN single point of a clean dipole, with a search for lower electronic states, in the DFT code (288 atoms): 28 s on one H200.", "HSE06 single point of a clean dipole, with a search for lower electronic states, in the DFT code (288 atoms): 43 s on one H200.", "dielectric-dependent r²SCAN hybrid single point of a clean dipole, with a search for lower electronic states, in the DFT code (288 atoms): 57 s on one H200.", "a search for other forms of the cores, with the learned potential PET-MAD, 3 runs (288 atoms): 345 to 910 s each on 16 vCPUs (AMD EPYC, Intel Xeon).", "r²SCAN single point of the perfect supercell, with a search for lower electronic states, in the DFT code (288 atoms): 19 s on one H100.", "HSE06 single point of the perfect supercell, with a search for lower electronic states, in the DFT code (288 atoms): 36 s on one H200.", "dielectric-dependent r²SCAN hybrid single point of the perfect supercell, with a search for lower electronic states, in the DFT code (288 atoms): 47 s on one H200."]}